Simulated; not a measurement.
{"property": "local vibrational modes of a defect", "host": "4H-SiC", "formula": "SiC", "defect": "P on a site of Si paired with a vacancy of Si", "symbol": "P_Si–v_Si", "charge": "0", "space_group_of_the_host": "P6_3mc", "series": ["Local modes of P on a site of Si paired with another defect, in 4H-SiC", "Local modes of P_Si–v_Si in 4H-SiC, by charge", "Local modes of P_Si–v_Si(0) across hosts"], "method": "Every value is calculated by DFT, and not measured, in the plane-wave PAW program VASP 6.6.1, and is in the meta-GGA r²SCAN unless it's under another method's name. The cell has 96 sites, on the lattice of r²SCAN in our DFT code, with one mean-value k-point, a cutoff of 500 eV and the PAW files C_GW_new, P_GW and Si. Each run began with a rough one in PBEsol. The form and spin that it starts from were the lowest at this charge in HSE06, in a search of many sites, shapes and spins in our DFT code, on an earlier build, in which this charge is stable for some Fermi levels. That leaves out states whose carrier spreads into the host's bands. Such a search misses a lower form in about 4% of cases. r²SCAN relaxed that start, and moved the light atom (P#1) by ±0.02 Å along three axes. The other force constants began as the perfect supercell's in r²SCAN, with guessed springs for new bonds. Those that a local mode needs were then calculated, by further moves along it, until at least 95% of it lay along calculated moves. That analysis is by our own code. To compare methods, the screened hybrid HSE06 and the GGAs PBEsol and RPBE were each set to relax the defect in that cell, and to move one light atom there along its stiffest axis. As a check, r²SCAN did the same in a larger cell, of 160 sites. All keep that one lattice. Each method's own would change its values. There is no dispersion term, spin–orbit coupling, temperature or zero-point expansion of the lattice.", "lab_check": "For modes of heavier atoms, r²SCAN passed a check against 45 measured lines in semiconductors, with none in an oxide. It found no mode for one. Its harmonic values of the rest were 2.0% off on average and 9% at worst, and its changes between defects in one host were 8% off, with the right sign in 269 of the 270 that were over 3%. HSE06 was about 2% off, and PBEsol and RPBE 3 to 4% too low. Over both H and heavier atoms, 45 isotope shifts were 4.6% off. Most of the measured lines were read in abstracts, reviews and tables, and no mode in a gap of the host's bands was among them.", "known_error": "In 95 defects in oxides, nitrides and other crystals with wide gaps, a cell of about twice this size changed local modes by 0.5% on average and 2.6% at most, but for one that relaxed otherwise. A 2×2×2 k-mesh changed those of about 120 defects by 0.2% on average and 3% at most. Harder PAW files at 950 eV changed 115 defects' modes by 0.5% on average and 7% at most. Moving every atom changed three defects' by at most 0.2%. A mode near a band's edge can count as local in one cell and not in another, and one can be missed if it's weakly localised, above all in a gap, or if it lies mostly on a displaced neighbour. Under 1,000 cm⁻¹ HSE06's values, which come from its forces, are now and then rough. ", "definitions": "A local mode here lies outside the perfect crystal's phonon bands (over 1% above their top, or in a gap and 2.5% clear of them), and has at least 30% of its kinetic energy on the light atoms and their neighbours. The defect's other atoms may have modes of their own, which are given apart, and only where they were calculated and lie over 2% above the bands. The point group is that of the atoms within about 3 Å of the defect, to 0.05 Å. Modes that it makes degenerate are given as one, at their mean, since the cell's shape and its k-points can split them, and can lower the point group too. Wavenumbers are harmonic unless they're called anharmonic, and are for each element's commonest isotope. Whether a mode shows in infrared absorption or Raman scattering isn't calculated. A light atom's force constants and own wavenumbers are with every other atom held, along its three principal axes, and aren't lines of a spectrum. Its quartiles are those of the wavenumbers among which its kinetic energy along that axis is shared once all atoms move. Inside the host's bands these are rough, since they rest mostly on the perfect crystal's force constants, and are no sharp lines. A small v is a vacancy.", "notes": ["In the search another spin lay within about 0.1 eV, so its spin is undecided."], "structure_in_r²SCAN": {"shape": "One P lies on a 4-fold site of Si, with 4 C at 1.75 to 1.84 Å. A 4-fold site of Si is empty, 3.06 Å from the P.", "point_group": "Cs", "atoms_Å": {"P#1": "0.000 0.000 0.000", "C#2": "-0.099 0.055 1.751", "C#3": "1.483 0.856 -0.630", "C#4": "-0.003 -1.712 -0.633", "C#5": "-1.492 0.865 -0.651", "C#6": "3.222 0.082 1.813", "C#7": "1.539 -2.825 1.813", "C#8": "1.544 -0.891 4.570"}, "largest_force_left_eV/Å": 0.005}, "electrons_in_r²SCAN": {"net_spin_μB": 3, "moments_in_the_atoms'_spheres_μB": {"C#2": 0.27, "C#6": 0.39, "C#7": 0.39, "C#8": 0.4}, "least_gap_within_one_spin_at_the_k_point_eV": 1.33, "energies_of_other_net_spins_above_it_unrelaxed_eV": {"1 μB": 0.1, "5 μB": 2.91}}, "top_of_the_host's_phonon_bands_in_r²SCAN": "956 cm⁻¹, from the force constants of a perfect cell of 160 sites. Those lack the long-range field of the longest longitudinal optical waves, which may lie higher, or in a gap. Without that field a gap among the optical bands can also close, and a mode in it then isn't listed.", "local_modes": "In r²SCAN none was found about P#1, whose motion is shared among the host's own modes, or only weakly localised.", "light_atoms_in_r²SCAN": [{"atom": "P#1", "neighbours_Å": {"C#2": 1.754, "C#3": 1.824, "C#4": 1.825, "C#5": 1.843}, "principal_axes": [{"axis": "-0.31 0.19 0.93", "force_constant_eV/Å²": 31.3, "own_wavenumber_cm⁻¹": 524, "quartiles_cm⁻¹": [310, 410, 600]}, {"axis": "0.50 0.86 -0.01", "force_constant_eV/Å²": 30.4, "own_wavenumber_cm⁻¹": 517, "quartiles_cm⁻¹": [360, 440, 590]}, {"axis": "0.81 -0.47 0.36", "force_constant_eV/Å²": 26.3, "own_wavenumber_cm⁻¹": 480, "quartiles_cm⁻¹": [320, 410, 550]}]}], "own_wavenumber_of_P#1_along_its_stiffest_axis": {"by_method_cm⁻¹": {"r²SCAN": 524, "HSE06": 527, "PBEsol": 525, "RPBE": 521, "r²SCAN in the larger cell": 528}, "methods'_range_as_%_of_their_mean": 1.0}, "bonds_by_method_Å": {"mean from P#1 to C#2 and C#3": {"r²SCAN": 1.789, "HSE06": 1.789, "PBEsol": 1.791, "RPBE": 1.795, "r²SCAN in the larger cell": 1.789}}, "host_crystal": {"primitive_cell_Å": ["3.0779 0.0000 0.0000", "-1.5390 2.6655 0.0000", "0.0000 0.0000 10.0772"], "supercell_matrices": {"96 sites": [[4, 2, 0], [-2, 2, 0], [1, 2, 1]]}}, "run_times": ["r²SCAN relaxation, force constants and local modes, in VASP, in the small cell (95 atoms): 1,402 s on 16 vCPUs (AMD EPYC).", "HSE06 relaxation and displacements, in VASP, in the small cell (95 atoms): 1,329 s on 32 vCPUs (AMD EPYC).", "PBEsol relaxation and displacements, in VASP, in the small cell (95 atoms): 335 s on 16 vCPUs (AMD EPYC).", "RPBE relaxation and displacements, in VASP, in the small cell (95 atoms): 475 s on 16 vCPUs (AMD EPYC).", "r²SCAN relaxation and displacements, in VASP, in the main cell (159 atoms): 1,434 s on 16 vCPUs (AMD EPYC).", "r²SCAN single point at another spin, in VASP, in the small cell, 2 runs (95 atoms): 157 to 206 s each on 16 vCPUs (AMD EPYC)."]}